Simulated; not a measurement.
{"material": "Fm-3m SrSe(100) on Fd-3m Lu₂Ti₂O₇(100)", "family": "junctions of semiconductors and insulators", "design": {"substrate": "Lu2Ti2O7", "film": "SrSe", "fit": 1}, "method": "One abrupt interface between two stoichiometric slabs in vacuum, at 0 K, with the film strained to the substrate. Indices are on the axes of each space group's standard setting. Each crystal was relaxed beforehand in r²SCAN+rVV10 in VASP. The learned potential PET-MAD ranked its faces and endings, and with D3 chose the arrangement, and but for magnetic metals and some other magnets set the film's thinning and inner displacements and each slab's far face, which DFT holds as they are. r²SCAN+rVV10 in our DFT code (PAW, 480 eV, dipole correction) relaxed up to 6 Å on each side of the interface, and the same atoms of each slab alone, for up to three pairs of endings. The values are those of the pair with the highest work of separation less the cost of its two cuts, which is the potential's less what the bare slabs gain in DFT. Band edges are those of the unstrained bulk crystals in HSE06, plus any spin–orbit shift from r²SCAN in VASP, lined up by the atoms' potentials in each slab's middle, and followed to the interface along any field there.", "check_against_measurements": {"summary": "The valence offsets were compared with published measurements on 103 pairs, whatever face was measured, and the conduction offsets on 40, many of them derived from measured gaps. They were 0.91 and 0.93 eV off (root mean square). Half of the valence offsets were within 0.38 eV, but 19 missed by over 1 eV, and the worst by 3.9 eV. Sorted afterwards, those with a face that is said to be made neutral by a partly filled plane, or with a warning of a field, did no better than predicting no change, and those with a gap of over 6 eV were about 1.2 eV off. The work and the dipole are unchecked. About a fifth of the library was added after this comparison: most of its magnets, ordered alloys and semimetals, every crystal of over 24 atoms, and those with Pr, Nd or a noble gas.", "properties": {"valence offset": {"bar": "missed, with a mean error in a change of 0.92 eV, against a bar of 0.35 and 1.76 for predicting no change", "least_change_taken_as_resolved": "0.95 eV"}, "conduction offset": {"bar": "missed, with a mean error in a change of 0.70 eV, against a bar of 0.35 and 1.42 for predicting no change", "least_change_taken_as_resolved": "0.95 eV"}}}, "known_limit": "Where our DFT code holds a lanthanide's 4f shell in the core, it uses pslibrary's PAW files with an added f projector. That projector was set by agreement with VASP, so a repeat in VASP isn't wholly independent. Our DFT code often warns that a k-mesh, which is shifted off Γ, lacks the crystal's symmetry. For 107 bulk crystals with that warning, the HSE06 gaps were within 0.1 eV of VASP's. Its effect on the slabs is untested.", "warnings": ["The 4f electrons of Lu are held in the core, as for a trivalent atom, by pslibrary's PAW files with an added f projector that was set by agreement with VASP.", "Nothing tests how far the two crystals would react in time, or whether this interface could be grown. Other faces, endings or oxygen contents can give very different values."], "caution": "Some of these results are doubtful; see the notes after them.", "substrate": {"formula": "Lu2Ti2O7", "space_group": "Fd-3m", "lattice_lengths_A": [9.937, 9.937, 9.937], "face": "(100)", "cells_in_the_ending": 1, "outer_planes_before_relaxing": "O, LuTi at 1.2 Å, O at 2.1 Å, O₄ at 2.5 Å (the cut goes through a plane of O₅, and leaves it partly filled, with O)", "on_the_relaxed_bare_face": "each element's outermost atom lies at a depth of 0.0 Å for O, 1.2 Å for Ti and 1.3 Å for Lu", "hse06_gap_eV": 4.27, "r2scan_rvv10_gap_without_spin_orbit_coupling_eV": 3.05, "spin_orbit_coupling_included": true, "bare_ionisation_energy_eV": 7.16, "bare_electron_affinity_eV": 2.88}, "film": {"formula": "SrSe", "space_group": "Fm-3m", "lattice_lengths_A": [6.251, 6.251, 6.251], "face": "(100)", "cells_in_the_ending": 1, "outer_planes_before_relaxing": "SrSe, SrSe at 3.1 Å", "on_the_relaxed_bare_face": "each element's outermost atom lies at a depth of 0.0 Å for Se and 0.1 Å for Sr", "note": "The lattice lengths are the unstrained crystal's, and the bare levels the strained film's.", "hse06_gap_eV": 2.94, "r2scan_rvv10_gap_without_spin_orbit_coupling_eV": 2.6, "spin_orbit_coupling_included": true, "bare_ionisation_energy_eV": 4.93, "bare_electron_affinity_eV": 1.99}, "fit": "5 cells of SrSe(100) on 2 of Lu₂Ti₂O₇(100), with [031] along [001], in 98.7 Å² and 236 atoms; the film is strained by +0.5% and +0.5% in the plane and +0.1% along its normal", "values": {"valence_offset_eV": 1.44, "conduction_offset_eV": 0.11, "work_of_separation_J_per_m2": 0.66, "shortest_distance_across_A": 2.32, "interface_dipole_eV": -0.78, "alignment": "between types I and II, as the two conduction edges are nearly level"}, "standard_errors": {}, "definitions": {"valence_offset_eV": "The film's valence edge less the substrate's.", "conduction_offset_eV": "The film's conduction edge less the substrate's.", "work_of_separation_J_per_m2": "The energy to part the interface into two relaxed slabs, with the film still strained.", "shortest_distance_across_A": "The shortest distance between an atom of the substrate and one of the film.", "interface_dipole_eV": "How far joining raises the film's levels against the substrate's, from where a common vacuum level puts them."}, "search": ["the learned potential PET-MAD, with D3's dispersion, relaxed 30 placings of 2 pairs of endings, and has a work of separation of 0.73 J/m² for this one", "Lu₂Ti₂O₇ ends, before relaxing and in one cell of its face, in O, LuTi at 1.2 Å, O at 2.1 Å, O₄ at 2.5 Å (the cut goes through a plane of O₅, and leaves it partly filled, with O)", "SrSe ends, before relaxing and in one cell of its face, in SrSe, SrSe at 3.1 Å"], "other_endings": ["in the same DFT with Lu₂Ti₂O₇ ending in O₂, LuTi at 1.2 Å, O at 2.1 Å, O₃ at 2.5 Å (the cut goes through a plane of O₅, and leaves it partly filled, with O₂), which ranks 0.20 J/m² behind: valence offset +2.91 eV, conduction offset +1.57 eV, dipole −1.34 eV and work of separation 0.56 J/m², with a bare ionisation energy of 9.18 eV for Lu₂Ti₂O₇ and Sr–O nearest across (its joined cell's furthest atom, of O, moved 1.52 Å; less sure, for a rearranged joined cell and a rearranged bare slab)"], "bonding": "shortest distance across 2.32 Å (Sr–O, the film's atom first); contacts within 1.17 times their covalent radii and 0.7 Å of both atoms' shortest: Sr–O 3.0 per nm² at 2.32–2.41 Å, Se–Ti 1.0 per nm² at 2.70 Å, Se–Lu 2.0 per nm² at 2.99–3.19 Å", "structure": {"cell_A": [[7.027, 7.027, 0.0], [-7.027, 7.027, 0.0], [0.0, 0.0, 53.76]], "symbols": "O Lu Ti O O O O O O Lu Lu Ti Ti O O O O O O O Lu Lu Ti Ti O O O O O O O Lu Lu Ti Ti O O O O O O O Lu Lu Ti Ti O O O O O O O Lu Lu Ti Ti O O O O O O O Lu Lu Ti Ti O O O O O O O Lu Lu Ti Ti O O O O O O Lu Ti O O Lu Ti O O O O O O Lu Lu Ti Ti O O O O O O O Lu Lu Ti Ti O O O O O O O Lu Lu Ti Ti O O O O O O O Lu Lu Ti Ti O O O O O O O Lu Lu Ti Ti O O O O O O O Lu Lu Ti Ti O O O O O O O Lu Lu Ti Ti O O O O O O Lu Ti O Sr Se Sr Se Sr Se Sr Se Sr Se Sr Se Sr Se Sr Se Sr Se Sr Se Sr Se Sr Se Sr Se Sr Se Sr Se Sr Se Sr Se Sr Se Sr Se Sr Se Sr Se Sr Se Sr Se Sr Se Sr Se Sr Se Sr Se Sr Se Sr Se Sr Se", "substrate_atoms": 176, "positions_from_the_learned_potential_A": [[-1.7, 9.26, 7.23], [-1.48, 7.52, 8.54], [-1.8, 10.59, 8.42], [3.63, 4.05, 9.09], [-3.3, 7.26, 9.47], [-0.82, 12.19, 8.85], [1.24, 2.65, 9.52], [-1.57, 9.37, 9.75], [0.02, 0.21, 10.03], [-3.86, 9.19, 10.31], [3.47, 5.58, 10.76], [-0.1, 5.45, 10.64], [0.15, 2.04, 10.77], [-0.01, 3.74, 11.7], [3.5, 3.65, 11.9], [1.49, 5.78, 11.63], [-1.31, 8.55, 12.1], [1.59, 1.59, 11.92], [5.48, 5.72, 11.67], [-3.52, 6.97, 12.58], [1.81, 3.49, 13.25], [-1.76, 10.51, 13.16], [-1.72, 7.15, 13.18], [-5.26, 7.06, 13.18], [0.0, 0.0, 14.02], [0.0, 3.51, 14.43], [-4.98, 8.49, 14.43], [4.98, 5.56, 14.43], [2.05, 5.56, 14.43], [-2.05, 8.49, 14.43], [3.51, 3.51, 14.84], [0.0, 5.27, 15.67], [0.0, 1.76, 15.67], [-3.51, 8.78, 15.67], [3.51, 5.27, 15.67], [-3.51, 7.03, 16.51], [0.0, 0.0, 16.92], [-2.05, 9.07, 16.92], [2.05, 4.98, 16.92], [-2.05, 12.01, 16.92], [-4.98, 9.07, 16.92], [-0.0, 3.51, 17.33], [-1.76, 7.03, 18.16], [-5.27, 7.03, 18.16], [1.76, 3.51, 18.16], [-1.76, 10.54, 18.16], [3.51, 3.51, 18.99], [-3.51, 7.03, 19.4], [-1.47, 12.01, 19.4], [1.47, 2.05, 19.4], [-1.47, 9.07, 19.4], [1.47, 4.98, 19.4], [0.0, 14.05, 19.81], [-3.51, 8.78, 20.64], [3.51, 5.27, 20.64], [0.0, 5.27, 20.64], [0.0, 1.76, 20.64], [-0.0, 3.51, 21.48], [3.51, 3.51, 21.88], [1.47, 5.56, 21.88], [-1.47, 8.49, 21.88], [-5.56, 8.49, 21.88], [5.56, 5.56, 21.88], [-3.51, 7.03, 22.29], [1.78, 3.68, 23.25], [-1.74, 10.57, 23.12], [-1.76, 7.01, 23.1], [-5.29, 6.97, 23.05], [0.02, 14.04, 23.84], [-0.04, 3.58, 24.45], [-5.08, 8.56, 24.46], [5.05, 5.55, 24.36], [2.24, 5.58, 24.35], [-2.03, 8.39, 24.57], [-3.45, 10.49, 24.73], [-0.56, 4.99, 26.14], [-0.01, 1.59, 25.47], [-3.65, 8.75, 25.55], [3.84, 5.11, 25.8], [-3.69, 6.94, 26.11], [-6.66, 6.99, 26.82], [2.35, 4.72, 27.01], [-1.78, 11.57, 26.71], [-4.29, 9.11, 27.3], [0.06, 3.06, 27.08], [1.91, 6.74, 27.96], [1.48, 3.5, 28.03], [0.76, 4.97, 28.84], [-1.7, 2.23, 7.23], [5.54, 7.52, 8.54], [-1.8, 3.57, 8.42], [-3.4, 4.05, 9.09], [3.73, 7.26, 9.47], [-0.82, 5.16, 8.85], [1.24, 9.67, 9.52], [-1.57, 2.34, 9.75], [0.02, 7.24, 10.03], [3.16, 9.19, 10.31], [-3.56, 5.58, 10.76], [-0.1, 12.48, 10.64], [0.15, 9.06, 10.77], [-0.01, 10.76, 11.7], [-3.53, 3.65, 11.9], [-5.54, 5.78, 11.63], [-1.31, 1.52, 12.1], [1.59, 8.62, 11.92], [-1.55, 5.72, 11.67], [3.51, 6.97, 12.58], [1.81, 10.52, 13.25], [-1.76, 3.48, 13.16], [5.3, 7.15, 13.18], [1.77, 7.06, 13.18], [-0.0, 7.03, 14.02], [-0.0, 10.54, 14.43], [2.05, 8.49, 14.43], [-2.05, 5.56, 14.43], [-4.98, 5.56, 14.43], [4.98, 8.49, 14.43], [3.51, 10.54, 14.84], [-0.0, 12.3, 15.67], [-0.0, 8.78, 15.67], [3.51, 8.78, 15.67], [-3.51, 5.27, 15.67], [3.51, 7.03, 16.51], [-0.0, 7.03, 16.92], [4.98, 9.07, 16.92], [2.05, 12.01, 16.92], [-2.05, 4.98, 16.92], [2.05, 9.07, 16.92], [-0.0, 10.54, 17.33], [5.27, 7.03, 18.16], [1.76, 7.03, 18.16], [1.76, 10.54, 18.16], [-1.76, 3.51, 18.16], [3.51, 10.54, 18.99], [3.51, 7.03, 19.4], [-1.47, 4.98, 19.4], [1.47, 9.07, 19.4], [-1.47, 2.05, 19.4], [1.47, 12.01, 19.4], [-0.0, 7.03, 19.81], [3.51, 8.78, 20.64], [-3.51, 5.27, 20.64], [-0.0, 12.3, 20.64], [-0.0, 8.78, 20.64], [-0.0, 10.54, 21.48], [3.51, 10.54, 21.88], [1.47, 12.59, 21.88], [5.56, 8.49, 21.88], [1.47, 8.49, 21.88], [-1.47, 5.56, 21.88], [3.51, 7.03, 22.29], [1.76, 10.45, 23.14], [-1.7, 3.57, 23.07], [5.26, 6.98, 23.07], [1.82, 6.9, 23.2], [-0.01, 7.05, 23.74], [-0.02, 10.43, 24.4], [1.99, 8.45, 24.57], [-2.01, 5.54, 24.44], [-5.04, 5.5, 24.31], [5.08, 8.37, 24.54], [3.57, 10.43, 24.55], [-0.0, 12.29, 25.58], [-0.01, 8.45, 25.35], [3.61, 8.65, 25.58], [-3.55, 5.08, 25.47], [3.45, 6.94, 26.42], [0.21, 6.91, 26.76], [1.87, 11.36, 26.62], [-2.5, 4.76, 26.96], [4.04, 9.39, 27.11], [1.89, 9.16, 28.54], [-4.87, 6.98, 27.83], [2.86, 10.66, 27.99], [-4.35, 5.24, 28.96], [-2.72, 3.44, 46.45], [-4.13, 6.25, 46.53], [-4.12, 6.25, 43.42], [-2.72, 3.44, 43.39], [-2.72, 3.44, 40.29], [-4.13, 6.25, 40.29], [-4.13, 6.25, 37.16], [-2.72, 3.44, 37.16], [-2.72, 3.4, 34.05], [-4.13, 6.26, 34.14], [-4.03, 6.04, 31.11], [-2.65, 3.32, 31.02], [1.5, 2.03, 46.45], [0.09, 4.84, 46.53], [0.09, 4.85, 43.42], [1.5, 2.03, 43.39], [1.5, 2.03, 40.29], [0.09, 4.84, 40.29], [0.09, 4.84, 37.16], [1.5, 2.03, 37.16], [1.5, 2.03, 34.03], [0.12, 4.82, 34.08], [-0.05, 4.94, 30.98], [1.58, 1.92, 30.33], [2.9, 6.25, 46.45], [1.5, 9.06, 46.53], [1.5, 9.06, 43.42], [2.9, 6.25, 43.39], [2.9, 6.25, 40.29], [1.5, 9.06, 40.29], [1.5, 9.06, 37.16], [2.9, 6.25, 37.16], [2.91, 6.27, 33.97], [1.5, 9.06, 34.08], [1.44, 9.16, 30.89], [2.94, 6.3, 30.81], [0.09, 11.87, 46.45], [5.71, 7.65, 46.53], [5.72, 7.66, 43.42], [0.09, 11.87, 43.39], [0.09, 11.87, 40.29], [5.71, 7.65, 40.29], [5.71, 7.65, 37.16], [0.09, 11.87, 37.16], [0.07, 11.86, 34.04], [5.74, 7.66, 34.01], [5.7, 7.64, 30.83], [0.02, 11.95, 31.05], [-1.31, 7.65, 46.45], [-2.72, 10.47, 46.53], [-2.72, 10.47, 43.42], [-1.32, 7.65, 43.39], [-1.32, 7.65, 40.29], [-2.72, 10.46, 40.29], [-2.72, 10.46, 37.16], [-1.32, 7.65, 37.16], [-1.31, 7.67, 34.02], [-2.77, 10.47, 33.99], [-2.6, 10.5, 30.82], [-1.37, 7.7, 30.95]], "relaxed_positions_A": [[-1.7, 9.26, 7.23], [-1.48, 7.52, 8.54], [-1.8, 10.59, 8.42], [3.63, 4.05, 9.09], [-3.3, 7.26, 9.47], [-0.82, 12.19, 8.85], [1.24, 2.65, 9.52], [-1.57, 9.37, 9.75], [0.02, 0.21, 10.03], [-3.86, 9.19, 10.31], [3.47, 5.58, 10.76], [-0.1, 5.45, 10.64], [0.15, 2.04, 10.77], [-0.01, 3.74, 11.7], [3.5, 3.65, 11.9], [1.49, 5.78, 11.63], [-1.31, 8.55, 12.1], [1.59, 1.59, 11.92], [5.48, 5.72, 11.67], [-3.52, 6.97, 12.58], [1.81, 3.49, 13.25], [-1.76, 10.51, 13.16], [-1.72, 7.15, 13.18], [-5.26, 7.06, 13.18], [0.0, 0.0, 14.02], [0.0, 3.51, 14.43], [-4.98, 8.49, 14.43], [4.98, 5.56, 14.43], [2.05, 5.56, 14.43], [-2.05, 8.49, 14.43], [3.51, 3.51, 14.84], [0.0, 5.27, 15.67], [0.0, 1.76, 15.67], [-3.51, 8.78, 15.67], [3.51, 5.27, 15.67], [-3.51, 7.03, 16.51], [0.0, 0.0, 16.92], [-2.05, 9.07, 16.92], [2.05, 4.98, 16.92], [-2.05, 12.01, 16.92], [-4.98, 9.07, 16.92], [0.0, 3.51, 17.33], [-1.76, 7.03, 18.16], [-5.27, 7.03, 18.16], [1.76, 3.51, 18.16], [-1.76, 10.54, 18.16], [3.51, 3.51, 18.99], [-3.51, 7.03, 19.4], [-1.47, 12.01, 19.4], [1.47, 2.05, 19.4], [-1.47, 9.07, 19.4], [1.47, 4.98, 19.4], [0.0, 14.05, 19.81], [-3.51, 8.78, 20.64], [3.51, 5.27, 20.64], [0.0, 5.27, 20.64], [0.0, 1.76, 20.64], [0.0, 3.51, 21.48], [3.51, 3.51, 21.88], [1.47, 5.56, 21.88], [-1.47, 8.49, 21.88], [-5.56, 8.49, 21.88], [5.56, 5.56, 21.88], [-3.51, 7.03, 22.29], [1.78, 3.68, 23.25], [-1.74, 10.6, 23.12], [-1.77, 7.02, 23.11], [-5.28, 6.97, 23.05], [0.02, 14.04, 23.83], [-0.04, 3.58, 24.41], [-5.08, 8.59, 24.42], [5.07, 5.54, 24.34], [2.2, 5.56, 24.35], [-2.02, 8.39, 24.57], [-3.45, 10.5, 24.72], [-0.57, 5.0, 26.1], [0.01, 1.61, 25.41], [-3.65, 8.76, 25.53], [3.87, 5.12, 25.82], [-3.72, 6.94, 26.07], [-6.66, 7.01, 26.73], [2.49, 4.72, 27.12], [-1.7, 11.63, 26.68], [-4.34, 9.1, 27.24], [0.07, 3.08, 26.98], [1.89, 6.7, 27.92], [1.44, 3.5, 28.02], [0.65, 5.0, 28.71], [-1.7, 2.23, 7.23], [5.54, 7.52, 8.54], [-1.8, 3.57, 8.42], [-3.4, 4.05, 9.09], [3.73, 7.26, 9.47], [-0.82, 5.16, 8.85], [1.24, 9.67, 9.52], [-1.57, 2.34, 9.75], [0.02, 7.24, 10.03], [3.16, 9.19, 10.31], [-3.56, 5.58, 10.76], [-0.1, 12.48, 10.64], [0.15, 9.06, 10.77], [-0.01, 10.76, 11.7], [-3.53, 3.65, 11.9], [-5.54, 5.78, 11.63], [-1.31, 1.52, 12.1], [1.59, 8.62, 11.92], [-1.55, 5.72, 11.67], [3.51, 6.97, 12.58], [1.81, 10.52, 13.25], [-1.76, 3.48, 13.16], [5.3, 7.15, 13.18], [1.77, 7.06, 13.18], [0.0, 7.03, 14.02], [0.0, 10.54, 14.43], [2.05, 8.49, 14.43], [-2.05, 5.56, 14.43], [-4.98, 5.56, 14.43], [4.98, 8.49, 14.43], [3.51, 10.54, 14.84], [0.0, 12.3, 15.67], [0.0, 8.78, 15.67], [3.51, 8.78, 15.67], [-3.51, 5.27, 15.67], [3.51, 7.03, 16.51], [0.0, 7.03, 16.92], [4.98, 9.07, 16.92], [2.05, 12.01, 16.92], [-2.05, 4.98, 16.92], [2.05, 9.07, 16.92], [0.0, 10.54, 17.33], [5.27, 7.03, 18.16], [1.76, 7.03, 18.16], [1.76, 10.54, 18.16], [-1.76, 3.51, 18.16], [3.51, 10.54, 18.99], [3.51, 7.03, 19.4], [-1.47, 4.98, 19.4], [1.47, 9.07, 19.4], [-1.47, 2.05, 19.4], [1.47, 12.01, 19.4], [0.0, 7.03, 19.81], [3.51, 8.78, 20.64], [-3.51, 5.27, 20.64], [0.0, 12.3, 20.64], [0.0, 8.78, 20.64], [0.0, 10.54, 21.48], [3.51, 10.54, 21.88], [1.47, 12.59, 21.88], [5.56, 8.49, 21.88], [1.47, 8.49, 21.88], [-1.47, 5.56, 21.88], [3.51, 7.03, 22.29], [1.77, 10.43, 23.14], [-1.7, 3.61, 23.07], [5.26, 6.99, 23.08], [1.82, 6.89, 23.21], [-0.0, 7.07, 23.72], [-0.02, 10.43, 24.38], [1.98, 8.47, 24.54], [-2.01, 5.53, 24.42], [-5.05, 5.48, 24.28], [5.09, 8.36, 24.54], [3.59, 10.43, 24.51], [0.02, 12.31, 25.52], [0.0, 8.46, 25.32], [3.6, 8.66, 25.57], [-3.55, 5.08, 25.46], [3.44, 6.94, 26.39], [0.24, 6.9, 26.68], [1.86, 11.37, 26.57], [-2.5, 4.78, 26.93], [4.02, 9.42, 27.09], [1.85, 9.18, 28.48], [-4.91, 7.0, 27.78], [2.83, 10.67, 27.97], [-4.39, 5.28, 28.89], [-2.76, 3.44, 46.41], [-4.17, 6.25, 46.49], [-4.16, 6.25, 43.38], [-2.76, 3.44, 43.35], [-2.76, 3.44, 40.24], [-4.17, 6.25, 40.24], [-4.17, 6.25, 37.12], [-2.76, 3.44, 37.12], [-2.76, 3.4, 34.01], [-4.17, 6.26, 34.08], [-4.08, 6.03, 31.07], [-2.71, 3.31, 30.95], [1.46, 2.03, 46.41], [0.05, 4.85, 46.49], [0.05, 4.85, 43.38], [1.45, 2.04, 43.35], [1.45, 2.03, 40.24], [0.05, 4.84, 40.24], [0.05, 4.84, 37.12], [1.45, 2.03, 37.12], [1.45, 2.03, 34.03], [0.08, 4.82, 34.0], [-0.1, 4.94, 30.91], [1.53, 1.94, 30.22], [2.86, 6.25, 46.41], [1.46, 9.06, 46.49], [1.46, 9.06, 43.38], [2.86, 6.25, 43.35], [2.86, 6.25, 40.24], [1.45, 9.06, 40.24], [1.45, 9.06, 37.12], [2.86, 6.25, 37.12], [2.86, 6.27, 33.94], [1.45, 9.06, 34.02], [1.38, 9.16, 30.84], [2.87, 6.29, 30.73], [0.05, 11.87, 46.41], [5.67, 7.66, 46.49], [5.68, 7.66, 43.38], [0.05, 11.87, 43.35], [0.05, 11.87, 40.24], [5.67, 7.65, 40.24], [5.67, 7.65, 37.12], [0.05, 11.87, 37.12], [0.03, 11.86, 34.01], [5.7, 7.66, 33.95], [5.65, 7.63, 30.76], [-0.02, 11.94, 31.0], [-1.36, 7.66, 46.41], [-2.76, 10.47, 46.49], [-2.76, 10.47, 43.38], [-1.36, 7.66, 43.35], [-1.36, 7.65, 40.24], [-2.76, 10.46, 40.24], [-2.76, 10.46, 37.12], [-1.36, 7.65, 37.12], [-1.35, 7.67, 33.99], [-2.82, 10.47, 33.94], [-2.65, 10.49, 30.8], [-1.42, 7.7, 30.9]], "largest_force_eV_per_A": 0.013}, "notes_on_the_results": {"warnings": ["Lu₂Ti₂O₇'s bare levels, and so the dipole, are those of its partly filled plane, and may be far from a real surface's. So may the line-up, where the crystals hardly bond.", "The joined cell has rearranged, moving an atom of O in Lu₂Ti₂O₇ by 2.6 Å, and another search could end elsewhere."]}, "run_times": ["structure search with the learned potential PET-MAD and D3 (236 atoms): 1,032 s on 16 vCPUs (AMD EPYC).", "r²SCAN+rVV10 potentials and edges of a bulk crystal in our DFT code (22 atoms): 30 s on 16 vCPUs (AMD EPYC).", "HSE06 band edges of a bulk crystal in our DFT code (22 atoms): 35 s on 60 vCPUs (AMD EPYC).", "r²SCAN+rVV10 potentials and edges of a bulk crystal in our DFT code (2 atoms): 7 s on 16 vCPUs (Intel Xeon).", "HSE06 band edges of a bulk crystal in our DFT code (2 atoms): 6 s on 16 vCPUs (AMD EPYC).", "r²SCAN+rVV10 relaxation of a slab in our DFT code, 7 runs (176 to 236 atoms): 2,022 to 6,228 s each on 16 vCPUs (AMD EPYC, Intel Xeon).", "r²SCAN+rVV10 single point of a slab in our DFT code, 4 runs (176 to 236 atoms): 339 to 1,420 s each on 16 vCPUs (AMD EPYC, Intel Xeon).", "r²SCAN+rVV10 relaxation of a slab in our DFT code (60 atoms): 32 s on 16 vCPUs (AMD EPYC).", "r²SCAN+rVV10 single point of a slab in our DFT code (60 atoms): 32 s on 16 vCPUs (AMD EPYC)."]}